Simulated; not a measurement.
{"series": "On SrF₂(111), one Sr atom takes 2 of a neutral base", "what_changes": "the ligand", "about": "These values are gathered from the members' own records, and the series may have further members that aren't given here. A pair of members is compared in the methods that have both. The methods disagree on it if two put it in opposite orders, each by more than any stated margin, and it's otherwise too close to tell if one is within that margin. Signs are counted likewise. A percentage is null where the mean size is within the margin. Agreement between methods doesn't show that they're right.", "quantities": [{"quantity": "the energy to take up the last ligand, in eV", "methods_and_checks": ["A model of a step in thermal atomic layer etching. Materials and reagents are varied systematically, so this pair needn't be a known or workable etch. Each value is the energy of its equation's right side less the left, so a large positive one is a very unfavourable step. What isn't in square brackets is a gas. Each gas is the one written molecule, though some would condense or form dimers, as those of Al and Ga do strongly. Plane-wave PAW DFT, with no zero-point terms. Learned potentials proposed the structures, r²SCAN+rVV10 converged them, and any other method is a single point on those. RPBE has no dispersion term, so can put a state that dispersion binds, as it does a large adsorbed molecule, far too high. This sort of step hasn't been checked against measurements on surfaces. With two or more ligands on the atom, one search alone can miss a far lower form. "], "members": [{"member": "CO", "note": "[Sr with 1 CO] + CO → [Sr with 2 CO]. In r²SCAN+rVV10 the last CO's uptake costs energy. Only forms that hold it on this Sr atom were counted, so that state may be a forced one, whose energy includes the cost of opening the site, or a lower form was missed. By a learned potential, the surface with 2 CO on its Sr atom is metastable by about 2.0 eV.", "r²SCAN+rVV10": 1.67, "HSE06-D3(BJ)": 1.66, "rev-vdW-DF2": 1.62, "RPBE": 1.62, "ωB97M-V": 1.77}, {"member": "NH₃", "note": "One of its states wasn't found as a sound minimum, though it may have one."}, {"member": "PEt₃", "note": "One of its states wasn't found as a sound minimum, though it may have one."}, {"member": "PMe₃", "note": "One of its states wasn't found as a sound minimum, though it may have one."}, {"member": "py", "note": "[Sr with 1 py] + pyridine → [Sr with 2 py]. py is pyridine. By a learned potential, the surface with 2 py on its Sr atom is metastable by about 0.4 eV. Its own record lists a doubt.", "r²SCAN+rVV10": -0.38, "HSE06-D3(BJ)": -0.39, "rev-vdW-DF2": -0.23, "RPBE": 0.65, "ωB97M-V": -0.38}], "agreement": {"margin": 0.03, "all methods but RPBE": {"on_each_member's_sign": {"agree": 2, "disagree": 0}, "on_each_pair's_order": {"agree": 1, "disagree": 0}}, "all methods": {"on_each_member's_sign": {"agree": 1, "disagree": 1}, "on_each_pair's_order": {"agree": 1, "disagree": 0}}, "HSE06-D3(BJ) against r²SCAN+rVV10": {"on_each_member's_sign": {"agree": 2, "disagree": 0}, "on_each_pair's_order": {"agree": 1, "disagree": 0}, "mean_difference": -0.01, "mean_absolute_difference_as_percent_of_the_mean_size": 1.0, "mean_absolute_difference_in_changes_between_members_as_percent_of_their_mean_size": 0.0}, "rev-vdW-DF2 against r²SCAN+rVV10": {"on_each_member's_sign": {"agree": 2, "disagree": 0}, "on_each_pair's_order": {"agree": 1, "disagree": 0}, "mean_difference": 0.05, "mean_absolute_difference_as_percent_of_the_mean_size": 9.8, "mean_absolute_difference_in_changes_between_members_as_percent_of_their_mean_size": 9.8}, "ωB97M-V against r²SCAN+rVV10": {"on_each_member's_sign": {"agree": 2, "disagree": 0}, "on_each_pair's_order": {"agree": 1, "disagree": 0}, "mean_difference": 0.05, "mean_absolute_difference_as_percent_of_the_mean_size": 4.9, "mean_absolute_difference_in_changes_between_members_as_percent_of_their_mean_size": 4.9}, "RPBE against r²SCAN+rVV10": {"on_each_member's_sign": {"agree": 1, "disagree": 1}, "on_each_pair's_order": {"agree": 1, "disagree": 0}, "mean_difference": 0.49, "mean_absolute_difference_as_percent_of_the_mean_size": 52.7, "mean_absolute_difference_in_changes_between_members_as_percent_of_their_mean_size": 52.7}}}, {"quantity": "the energy for the atom to leave with its ligands, in eV", "methods_and_checks": ["A model of a step in thermal atomic layer etching. Materials and reagents are varied systematically, so this pair needn't be a known or workable etch. Each value is the energy of its equation's right side less the left, so a large positive one is a very unfavourable step. What isn't in square brackets is a gas. Each gas is the one written molecule, though some would condense or form dimers, as those of Al and Ga do strongly. Plane-wave PAW DFT, with no zero-point terms. Learned potentials proposed the structures, r²SCAN+rVV10 converged them, and any other method is a single point on those. RPBE has no dispersion term, so can put a state that dispersion binds, as it does a large adsorbed molecule, far too high. This sort of step hasn't been checked against measurements on surfaces. With two or more ligands on the atom, one search alone can miss a far lower form. "], "members": [{"member": "CO", "note": "[Sr with 2 CO] → [vacancy] + SrF₂(CO)₂. In r²SCAN+rVV10 the last CO's uptake costs energy. Only forms that hold it on this Sr atom were counted, so that state may be a forced one, whose energy includes the cost of opening the site, or a lower form was missed. By a learned potential, the surface with 2 CO on its Sr atom is metastable by about 2.0 eV.", "r²SCAN+rVV10": 4.65, "HSE06-D3(BJ)": 4.64, "rev-vdW-DF2": 4.17, "RPBE": 3.06, "ωB97M-V": 4.77}, {"member": "NH₃", "note": "One of its states wasn't found as a sound minimum, though it may have one."}, {"member": "PEt₃", "note": "One of its states wasn't found as a sound minimum, though it may have one."}, {"member": "PMe₃", "note": "One of its states wasn't found as a sound minimum, though it may have one."}, {"member": "py", "note": "[Sr with 2 py] → [vacancy] + SrF₂(py)₂. By a learned potential, the surface with 2 py on its Sr atom is metastable by about 0.4 eV. Its own record lists a doubt.", "r²SCAN+rVV10": 5.97, "HSE06-D3(BJ)": 5.9, "rev-vdW-DF2": 5.27, "RPBE": 3.2, "ωB97M-V": 6.02}], "agreement": {"margin": 0.03, "all methods but RPBE": {"on_each_member's_sign": {"agree": 2, "disagree": 0}, "on_each_pair's_order": {"agree": 1, "disagree": 0}}, "all methods": {"on_each_member's_sign": {"agree": 2, "disagree": 0}, "on_each_pair's_order": {"agree": 1, "disagree": 0}}, "HSE06-D3(BJ) against r²SCAN+rVV10": {"on_each_member's_sign": {"agree": 2, "disagree": 0}, "on_each_pair's_order": {"agree": 1, "disagree": 0}, "mean_difference": -0.04, "mean_absolute_difference_as_percent_of_the_mean_size": 0.8, "mean_absolute_difference_in_changes_between_members_as_percent_of_their_mean_size": 4.5}, "rev-vdW-DF2 against r²SCAN+rVV10": {"on_each_member's_sign": {"agree": 2, "disagree": 0}, "on_each_pair's_order": {"agree": 1, "disagree": 0}, "mean_difference": -0.59, "mean_absolute_difference_as_percent_of_the_mean_size": 11.1, "mean_absolute_difference_in_changes_between_members_as_percent_of_their_mean_size": 16.7}, "ωB97M-V against r²SCAN+rVV10": {"on_each_member's_sign": {"agree": 2, "disagree": 0}, "on_each_pair's_order": {"agree": 1, "disagree": 0}, "mean_difference": 0.085, "mean_absolute_difference_as_percent_of_the_mean_size": 1.6, "mean_absolute_difference_in_changes_between_members_as_percent_of_their_mean_size": 5.3}, "RPBE against r²SCAN+rVV10": {"on_each_member's_sign": {"agree": 2, "disagree": 0}, "on_each_pair's_order": {"agree": 1, "disagree": 0}, "mean_difference": -2.18, "mean_absolute_difference_as_percent_of_the_mean_size": 41.1, "mean_absolute_difference_in_changes_between_members_as_percent_of_their_mean_size": 89.4}}}, {"quantity": "the energy of the whole removal from this site, in eV", "methods_and_checks": ["A model of a step in thermal atomic layer etching. Materials and reagents are varied systematically, so this pair needn't be a known or workable etch. Each value is the energy of its equation's right side less the left, so a large positive one is a very unfavourable step. What isn't in square brackets is a gas. Each gas is the one written molecule, though some would condense or form dimers, as those of Al and Ga do strongly. Plane-wave PAW DFT, with no zero-point terms. Learned potentials proposed the structures, r²SCAN+rVV10 converged them, and any other method is a single point on those. RPBE has no dispersion term, so can put a state that dispersion binds, as it does a large adsorbed molecule, far too high. This sort of step hasn't been checked against measurements on surfaces. With two or more ligands on the atom, one search alone can miss a far lower form. "], "members": [{"member": "CO", "note": "[surface] + 2 CO → [vacancy] + SrF₂(CO)₂.", "r²SCAN+rVV10": 6.1, "HSE06-D3(BJ)": 6.06, "rev-vdW-DF2": 5.6, "RPBE": 4.65, "ωB97M-V": 6.33}, {"member": "NH₃", "note": "[surface] + 2 NH₃ → [vacancy] + SrF₂(NH₃)₂.", "r²SCAN+rVV10": 5.11, "HSE06-D3(BJ)": 5.01, "rev-vdW-DF2": 4.65, "RPBE": 3.79, "ωB97M-V": 5.2}, {"member": "PEt₃", "note": "[surface] + 2 PEt₃ → [vacancy] + SrF₂(PEt₃)₂.", "r²SCAN+rVV10": 5.2, "HSE06-D3(BJ)": 4.99, "rev-vdW-DF2": 4.78, "RPBE": 4.24, "ωB97M-V": 5.31}, {"member": "PMe₃", "note": "[surface] + 2 PMe₃ → [vacancy] + SrF₂(PMe₃)₂.", "r²SCAN+rVV10": 5.27, "HSE06-D3(BJ)": 5.12, "rev-vdW-DF2": 4.86, "RPBE": 4.08, "ωB97M-V": 5.42}, {"member": "py", "note": "[surface] + 2 pyridine → [vacancy] + SrF₂(py)₂. Its own record lists a doubt.", "r²SCAN+rVV10": 4.98, "HSE06-D3(BJ)": 4.82, "rev-vdW-DF2": 4.49, "RPBE": 3.7, "ωB97M-V": 5.03}], "agreement": {"margin": 0.03, "all methods but RPBE": {"on_each_member's_sign": {"agree": 5, "disagree": 0}, "on_each_pair's_order": {"agree": 9, "disagree": 0, "too_close_to_tell": 1}}, "all methods": {"on_each_member's_sign": {"agree": 5, "disagree": 0}, "on_each_pair's_order": {"agree": 8, "disagree": 1, "too_close_to_tell": 1}}, "HSE06-D3(BJ) against r²SCAN+rVV10": {"on_each_member's_sign": {"agree": 5, "disagree": 0}, "on_each_pair's_order": {"agree": 9, "disagree": 0, "too_close_to_tell": 1}, "mean_difference": -0.132, "mean_absolute_difference_as_percent_of_the_mean_size": 2.5, "mean_absolute_difference_in_changes_between_members_as_percent_of_their_mean_size": 16.7}, "rev-vdW-DF2 against r²SCAN+rVV10": {"on_each_member's_sign": {"agree": 5, "disagree": 0}, "on_each_pair's_order": {"agree": 10, "disagree": 0}, "mean_difference": -0.456, "mean_absolute_difference_as_percent_of_the_mean_size": 8.6, "mean_absolute_difference_in_changes_between_members_as_percent_of_their_mean_size": 10.4}, "ωB97M-V against r²SCAN+rVV10": {"on_each_member's_sign": {"agree": 5, "disagree": 0}, "on_each_pair's_order": {"agree": 10, "disagree": 0}, "mean_difference": 0.126, "mean_absolute_difference_as_percent_of_the_mean_size": 2.4, "mean_absolute_difference_in_changes_between_members_as_percent_of_their_mean_size": 17.5}, "RPBE against r²SCAN+rVV10": {"on_each_member's_sign": {"agree": 5, "disagree": 0}, "on_each_pair's_order": {"agree": 9, "disagree": 1}, "mean_difference": -1.24, "mean_absolute_difference_as_percent_of_the_mean_size": 23.3, "mean_absolute_difference_in_changes_between_members_as_percent_of_their_mean_size": 46.3}}}, {"quantity": "the energy of the whole removal from the bulk crystal, in eV", "methods_and_checks": ["A model of a step in thermal atomic layer etching. Materials and reagents are varied systematically, so this pair needn't be a known or workable etch. Each value is the energy of its equation's right side less the left, so a large positive one is a very unfavourable step. What isn't in square brackets is a gas. Each gas is the one written molecule, though some would condense or form dimers, as those of Al and Ga do strongly. Plane-wave PAW DFT, with no zero-point terms. Learned potentials proposed the structures, r²SCAN+rVV10 converged them, and any other method is a single point on those. RPBE has no dispersion term, so can put a state that dispersion binds, as it does a large adsorbed molecule, far too high. This sort of step hasn't been checked against measurements on surfaces. With two or more ligands on the atom, one search alone can miss a far lower form. "], "members": [{"member": "CO", "note": "[Sr's share of the crystal] + 2 CO → SrF₂(CO)₂.", "r²SCAN+rVV10": 3.94, "HSE06-D3(BJ)": 3.99, "rev-vdW-DF2": 3.58, "RPBE": 2.89, "ωB97M-V": 4.09}, {"member": "NH₃", "note": "[Sr's share of the crystal] + 2 NH₃ → SrF₂(NH₃)₂.", "r²SCAN+rVV10": 2.95, "HSE06-D3(BJ)": 2.94, "rev-vdW-DF2": 2.63, "RPBE": 2.03, "ωB97M-V": 2.96}, {"member": "PEt₃", "note": "[Sr's share of the crystal] + 2 PEt₃ → SrF₂(PEt₃)₂.", "r²SCAN+rVV10": 3.04, "HSE06-D3(BJ)": 2.92, "rev-vdW-DF2": 2.76, "RPBE": 2.48, "ωB97M-V": 3.07}, {"member": "PMe₃", "note": "[Sr's share of the crystal] + 2 PMe₃ → SrF₂(PMe₃)₂.", "r²SCAN+rVV10": 3.12, "HSE06-D3(BJ)": 3.05, "rev-vdW-DF2": 2.84, "RPBE": 2.32, "ωB97M-V": 3.18}, {"member": "py", "note": "[Sr's share of the crystal] + 2 pyridine → SrF₂(py)₂. Its own record lists a doubt.", "r²SCAN+rVV10": 2.82, "HSE06-D3(BJ)": 2.76, "rev-vdW-DF2": 2.47, "RPBE": 1.94, "ωB97M-V": 2.79}], "agreement": {"margin": 0.03, "all methods but RPBE": {"on_each_member's_sign": {"agree": 5, "disagree": 0}, "on_each_pair's_order": {"agree": 9, "disagree": 0, "too_close_to_tell": 1}}, "all methods": {"on_each_member's_sign": {"agree": 5, "disagree": 0}, "on_each_pair's_order": {"agree": 8, "disagree": 1, "too_close_to_tell": 1}}, "HSE06-D3(BJ) against r²SCAN+rVV10": {"on_each_member's_sign": {"agree": 5, "disagree": 0}, "on_each_pair's_order": {"agree": 9, "disagree": 0, "too_close_to_tell": 1}, "mean_difference": -0.042, "mean_absolute_difference_as_percent_of_the_mean_size": 2.0, "mean_absolute_difference_in_changes_between_members_as_percent_of_their_mean_size": 16.6}, "rev-vdW-DF2 against r²SCAN+rVV10": {"on_each_member's_sign": {"agree": 5, "disagree": 0}, "on_each_pair's_order": {"agree": 10, "disagree": 0}, "mean_difference": -0.318, "mean_absolute_difference_as_percent_of_the_mean_size": 10.0, "mean_absolute_difference_in_changes_between_members_as_percent_of_their_mean_size": 9.5}, "ωB97M-V against r²SCAN+rVV10": {"on_each_member's_sign": {"agree": 5, "disagree": 0}, "on_each_pair's_order": {"agree": 10, "disagree": 0}, "mean_difference": 0.044, "mean_absolute_difference_as_percent_of_the_mean_size": 1.8, "mean_absolute_difference_in_changes_between_members_as_percent_of_their_mean_size": 17.0}, "RPBE against r²SCAN+rVV10": {"on_each_member's_sign": {"agree": 5, "disagree": 0}, "on_each_pair's_order": {"agree": 9, "disagree": 1}, "mean_difference": -0.842, "mean_absolute_difference_as_percent_of_the_mean_size": 26.5, "mean_absolute_difference_in_changes_between_members_as_percent_of_their_mean_size": 45.6}}}]}